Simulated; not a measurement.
{"property": "how strain changes a point defect's energies", "host": "zinc-blende AlAs", "formula": "AlAs", "defect": "O on a site of As", "symbol": "O_As", "method": "Plane-wave PAW DFT, in a supercell of 256 sites with one k-point away from Γ, Gaussian smearing of 0.01 eV and no symmetry, at 0 K and without vibrations, dispersion or spin–orbit coupling. Each charge starts from its own lowest site, structure and spin, which a search of many sites, rebonded shapes and random moves had found in r²SCAN and HSE06, without strain and with an older build. HSE06 relaxed the atoms to 0.005 eV/Å without strain, and to 0.01 at each strain of the series. DD-r²SCAN and r²SCAN each moved the atoms again, without strain. Each method has its own lattice and elastic constants, and its cutoff's middle is 510 eV in HSE06, 570 eV in DD-r²SCAN and 570 eV in r²SCAN. DD-r²SCAN is a dielectric-dependent global hybrid on r²SCAN, whose 12.1% of exact exchange is the inverse of r²SCAN's optical permittivity. G₀W₀ gives only the slope of the host's gap, on r²SCAN's orbitals and lattice and among 6×6×6 k-points. Each relaxed cell was searched for lower electronic states, with an open shell's net spin held. A strained one starts from the unstrained structure and magnetic order, so another form may come lower under strain. Dipoles come from the stress less the perfect supercell's, averaged over the defect's own symmetry. Charged formation energies have Kumagai and Oba's correction, with r²SCAN's static permittivity and its slope in the strain. Their dipoles take the band edge's own slope, in place of the program's estimated offset.", "known_error": "Against measurements, and as a share of their mean size, HSE06 missed the volumes of 12 dopants in Si, Ge, GaAs and diamond by 20% on average, the pressure shifts of 16 levels in Si, Ge, GaAs and InP by 19%, and the traceless dipoles of 6 defects in Si and diamond by 26%, with every clear sign right. Most of those levels' shifts are largely the band's own. No other host was checked, and so no oxide or nitride.", "definitions": "Strain and stress are positive in tension. The conventional cell's a lies along x and its b in the plane of x and y, and tensors are listed as xx, yy, zz, yz, xz and xy. The elastic dipole is minus the formation energy's slope in the strain, with the atoms' chemical potentials fixed. The relaxation volume is that energy's slope in the pressure, where 1 Å³ is 6.24 meV/GPa. It's the crystal's change of volume at a fixed number of sites. An atom's listed neighbours are only its nearest, and may leave out bonds that are over about a tenth longer. A charged defect's values depend on where its electrons go, and have the Fermi level tied to the valence band's top unless they name the conduction band. Where a strain splits either edge, dipoles and slopes take its mean, while the series takes the highest valence state and the lowest conduction one. Under biaxial strain the crystal is a film on the named plane with a free face, and under uniaxial stress a bar along the named direction with free sides, both by linear elasticity. Slopes are for the printed orientation under each equivalent plane or direction. The series takes at each sign the one that lowers the energy most, as if the defect could turn. Each charge is oriented and turned by itself, so the difference of two charges' printed slopes needn't be a level's.", "notes": [], "host_crystal": {"space_group": "F-43m", "a_b_c_Å": {"HSE06": [5.682, 5.682, 5.682], "DD-r²SCAN": [5.667, 5.667, 5.667], "r²SCAN": [5.679, 5.679, 5.679]}, "volume_per_atom_Å3": {"HSE06": 22.94, "DD-r²SCAN": 22.76, "r²SCAN": 22.89}, "bulk_modulus_GPa": {"HSE06": 76, "DD-r²SCAN": 78, "r²SCAN": 76}, "elastic_constants_in_HSE06_GPa": {"C11": 116, "C12": 55, "C44": 57}, "band_gap_eV": {"HSE06": 2.09, "DD-r²SCAN": 2.34, "r²SCAN": 1.81}, "gap_under_pressure_meV_per_GPa": {"HSE06": -20.7, "DD-r²SCAN": -18.4, "r²SCAN": -19.6, "G₀W₀": -13.2}, "dipole_to_add_per_unit_charge_for_the_conduction_band_in_HSE06_eV": [-1.6, -1.6, -1.6, 0.0, 0.0, 0.0]}, "states": [{"charge": 1, "net_spin_μB": 0, "structure_in_HSE06": {"point_group_within_0.04_Å": "3m", "in_words": "One O has 3 Al at 1.93 Å, and lies 0.59 Å from a site of As, which in the perfect crystal has 4 neighbours at a mean 2.46 Å. The host's other largest moves are Al by 0.60 Å, Al by 0.41 Å, Al by 0.41 Å and Al by 0.41 Å.", "nearest_atoms_Å": ["O 0.00 0.00 0.00", "Al -1.40 -0.94 0.94", "Al 0.94 1.40 0.94", "Al 0.94 -0.94 -1.40", "Al -2.11 2.11 -2.11"]}, "Bader_charges_and_volumes_in_HSE06": "O -1.78 e and 21.0 Å³; the perfect host's Al +2.07 e and 7.4 Å³; the perfect host's As -2.07 e and 38.5 Å³", "elastic_dipole_eV": {"HSE06": [-9.4, -9.4, -9.4, -4.3, 4.3, -4.3], "DD-r²SCAN": [-9.6, -9.6, -9.6, -4.4, 4.4, -4.4], "r²SCAN": [-9.2, -9.2, -9.2, -4.2, 4.2, -4.2]}, "relaxation_volume_Å3": {"HSE06": -19.8, "DD-r²SCAN": -19.7, "r²SCAN": -19.5}, "relaxation_volume_with_the_Fermi_level_at_the_conduction_band_Å3": {"HSE06": -23.2, "DD-r²SCAN": -22.6, "r²SCAN": -22.7}, "slopes_of_the_formation_energy": {"meV_per_%_of_biaxial_strain": {"(0 0 1), (0 1 0), (1 0 0)": {"HSE06": 98, "DD-r²SCAN": 100, "r²SCAN": 97}}, "meV_per_%_of_strain_under_uniaxial_stress": {"[1 1 0], [1 0 -1], [0 1 1]": {"HSE06": 92, "DD-r²SCAN": 94, "r²SCAN": 91}, "[1 -1 0], [0 1 -1], [1 0 1]": {"HSE06": 4, "DD-r²SCAN": 5, "r²SCAN": 5}}}}, {"charge": 0, "net_spin_μB": 1, "structure_in_HSE06": {"point_group_within_0.04_Å": "3m", "in_words": "One O has 3 Al at 1.90 Å, and lies 0.72 Å from a site of As, which in the perfect crystal has 4 neighbours at a mean 2.46 Å. The host's other largest moves are Al by 0.42 Å, Al by 0.42 Å and Al by 0.42 Å. The largest moments, in μB, are 0.38 on Al.", "nearest_atoms_Å": ["O 0.00 0.00 0.00", "Al -1.48 -0.85 0.85", "Al 0.85 1.48 0.85", "Al 0.85 -0.85 -1.48", "Al -1.89 1.89 -1.89"]}, "Bader_charges_and_volumes_in_HSE06": "O -1.83 e and 19.4 Å³", "elastic_dipole_eV": {"HSE06": [-10.5, -10.5, -10.5, -4.4, 4.4, -4.4], "DD-r²SCAN": [-10.6, -10.6, -10.6, -4.7, 4.7, -4.7], "r²SCAN": [-10.3, -10.3, -10.3, -4.5, 4.5, -4.5]}, "relaxation_volume_Å3": {"HSE06": -22.3, "DD-r²SCAN": -21.7, "r²SCAN": -21.7}, "slopes_of_the_formation_energy": {"meV_per_%_of_biaxial_strain": {"(0 0 1), (0 1 0), (1 0 0)": {"HSE06": 111, "DD-r²SCAN": 111, "r²SCAN": 108}}, "meV_per_%_of_strain_under_uniaxial_stress": {"[1 1 0], [1 0 -1], [0 1 1]": {"HSE06": 99, "DD-r²SCAN": 102, "r²SCAN": 98}, "[1 -1 0], [0 1 -1], [1 0 1]": {"HSE06": 9, "DD-r²SCAN": 7, "r²SCAN": 8}}}}, {"charge": -1, "net_spin_μB": 0, "structure_in_HSE06": {"point_group_within_0.04_Å": "m", "in_words": "One O has 3 Al at 1.84 to 1.99 Å, and lies 0.86 Å from a site of As, which in the perfect crystal has 4 neighbours at a mean 2.46 Å. The host's other largest moves are Al by 0.96 Å, Al by 0.43 Å, Al by 0.37 Å and Al by 0.37 Å.", "nearest_atoms_Å": ["O 0.00 0.00 0.00", "Al -1.40 -0.72 0.95", "Al 0.95 -0.72 -1.40", "Al 0.45 1.88 0.45", "Al -1.46 2.36 -1.46"]}, "Bader_charges_and_volumes_in_HSE06": "O -1.81 e and 18.2 Å³", "elastic_dipole_eV": {"HSE06": [-14.9, -6.4, -14.9, -4.8, 0.5, -4.8], "DD-r²SCAN": [-14.9, -6.1, -14.9, -5.1, 0.5, -5.1], "r²SCAN": [-14.5, -5.9, -14.5, -4.9, 0.4, -4.9]}, "relaxation_volume_Å3": {"HSE06": -25.5, "DD-r²SCAN": -24.6, "r²SCAN": -24.6}, "relaxation_volume_with_the_Fermi_level_at_the_conduction_band_Å3": {"HSE06": -22.2, "DD-r²SCAN": -21.6, "r²SCAN": -21.5}, "slopes_of_the_formation_energy": {"meV_per_%_of_biaxial_strain": {"(0 0 1), (1 0 0)": {"HSE06": 71, "DD-r²SCAN": 68, "r²SCAN": 67}, "(0 1 0)": {"HSE06": 237, "DD-r²SCAN": 239, "r²SCAN": 234}}, "meV_per_%_of_strain_under_uniaxial_stress": {"[1 1 0], [0 1 1]": {"HSE06": 84, "DD-r²SCAN": 85, "r²SCAN": 82}, "[1 -1 0], [0 1 -1]": {"HSE06": -15, "DD-r²SCAN": -18, "r²SCAN": -17}, "[1 0 -1]": {"HSE06": 121, "DD-r²SCAN": 123, "r²SCAN": 119}, "[1 0 1]": {"HSE06": 111, "DD-r²SCAN": 113, "r²SCAN": 111}}}}], "levels": [{"transition": "(+1/0)", "above_the_valence_band_eV": {"HSE06": 1.41, "DD-r²SCAN": 1.46, "r²SCAN": 1.14}, "growth_of_its_distance_from_the_valence_band_meV_per_GPa": {"HSE06": -15, "DD-r²SCAN": -13, "r²SCAN": -14}, "growth_of_its_distance_from_the_conduction_band_meV_per_GPa": {"HSE06": -5, "DD-r²SCAN": -5, "r²SCAN": -6}}, {"transition": "(0/-1)", "above_the_valence_band_eV": {"HSE06": 1.42, "DD-r²SCAN": 1.59, "r²SCAN": 1.25}, "growth_of_its_distance_from_the_valence_band_meV_per_GPa": {"HSE06": -20, "DD-r²SCAN": -18, "r²SCAN": -18}, "growth_of_its_distance_from_the_conduction_band_meV_per_GPa": {"HSE06": -1, "DD-r²SCAN": -1, "r²SCAN": -1}}], "agreement_of_the_methods": "Each of the defect's volumes and slopes has 3 methods. Of the 19 that aren't close to zero, they agree on every sign, and their range is a median 3% of the largest size. They agree on the order of the charges' volumes.", "series_in_HSE06": {"hydrostatic_pressure": {"volume_change_%": [-1.5, 0.0, 1.5], "pressure_GPa": [1.17, 0.0, -1.1], "band_gap_eV": [2.067, 2.091, 2.115], "charge_+1": {"change_in_formation_energy_meV": [-144, 0, 135], "the_same_at_the_conduction_band_meV": [-168, 0, 159], "mean_distance_from_O_to_its_3_nearest_Al_Å": [1.921, 1.929, 1.937]}, "charge_0": {"change_in_formation_energy_meV": [-163, 0, 153], "mean_distance_from_O_to_its_3_nearest_Al_Å": [1.896, 1.904, 1.912]}, "charge_-1": {"change_in_formation_energy_meV": [-187, 0, 176], "mean_distance_from_O_to_its_3_nearest_Al_Å": [1.879, 1.886, 1.894]}, "(+1/0)_above_the_valence_band_eV": [1.395, 1.413, 1.432], "(0/-1)_above_the_valence_band_eV": [1.392, 1.416, 1.438], "notes": ["At -1.5%, the two levels of the charge 0 are in reverse order, so it isn't stable at any Fermi level there."]}, "biaxial_strain_on_(0 0 1)_unless_another_is_named": {"strain_%": [-2.0, -1.0, 0.0, 1.0, 2.0], "stress_GPa": [-2.53, -1.23, 0.0, 1.15, 2.24], "volume_change_per_unit_strain": 1.05, "band_gap_eV": [1.917, 2.006, 2.091, 1.98, 1.877], "rise_of_the_valence_top_beyond_its_mean_slope_meV": [78, 36, 0, 64, 128], "what_spin–orbit_coupling_would_add_to_that_rise_meV": [1, 0, 0, -26, -43], "charge_+1": {"change_in_formation_energy_meV": [-145, -68, 0, 156, 298], "the_same_at_the_conduction_band_meV": [-319, -153, 0, 45, 85], "mean_distance_from_O_to_its_3_nearest_Al_Å": [1.918, 1.923, 1.929, 1.934, 1.94]}, "charge_0": {"change_in_formation_energy_meV": [-281, -123, 0, 102, 189], "mean_distance_from_O_to_its_3_nearest_Al_Å": [1.894, 1.899, 1.904, 1.91, 1.916]}, "charge_-1": {"plane": ["(0 1 0)", "(0 1 0)", null, "(0 0 1)", "(0 0 1)"], "change_in_formation_energy_meV": [-592, -284, 0, 4, 3], "mean_distance_from_O_to_its_3_nearest_Al_Å": [1.883, 1.885, 1.886, 1.893, 1.901]}, "(+1/0)_above_the_valence_band_eV": [1.277, 1.359, 1.413, 1.359, 1.304], "(0/-1)_above_the_valence_band_eV": [1.105, 1.255, 1.416, 1.318, 1.23], "notes": ["At -2%, -1%, +1% and +2%, the two levels of the charge 0 are in reverse order, so it isn't stable at any Fermi level there."]}, "uniaxial_stress_along_[1 1 0]_unless_another_is_named": {"strain_%": [-1.0, 0.0, 1.0], "stress_GPa": [-1.19, 0.0, 1.14], "volume_change_per_unit_strain": 0.51, "band_gap_eV": [2.005, 2.091, 2.03], "rise_of_the_valence_top_beyond_its_mean_slope_meV": [62, 0, 31], "what_spin–orbit_coupling_would_add_to_that_rise_meV": [-24, 0, -2], "charge_+1": {"direction": ["[1 1 0]", null, "[1 -1 0]"], "change_in_formation_energy_meV": [-32, 0, 30], "the_same_at_the_conduction_band_meV": [-118, 0, -30], "mean_distance_from_O_to_its_3_nearest_Al_Å": [1.924, 1.929, 1.929]}, "charge_0": {"direction": ["[1 1 0]", null, "[1 -1 0]"], "change_in_formation_energy_meV": [-101, 0, 3], "mean_distance_from_O_to_its_3_nearest_Al_Å": [1.9, 1.904, 1.905]}, "charge_-1": {"direction": ["[1 0 -1]", null, "[1 -1 0]"], "change_in_formation_energy_meV": [-185, 0, -48], "mean_distance_from_O_to_its_3_nearest_Al_Å": [1.882, 1.886, 1.887]}, "(+1/0)_above_the_valence_band_eV": [1.345, 1.413, 1.386], "(0/-1)_above_the_valence_band_eV": [1.332, 1.416, 1.365], "notes": ["At -1% and +1%, the two levels of the charge 0 are in reverse order, so it isn't stable at any Fermi level there."]}}, "run_times": ["HSE06 relaxation and search for lower states of the perfect supercell, in the DFT code (256 atoms): 82 s on one H200.", "HSE06 relaxation and search for lower states, in the DFT code, 3 runs (256 atoms): 84 to 92 s each on one H200.", "HSE06 relaxations and searches for lower states under strain of the perfect supercell, in the DFT code, 5 runs (256 atoms): 155 to 293 s each on one H200.", "HSE06 relaxations and searches for lower states under strain of the perfect supercell, in the DFT code (256 atoms): 311 s on one H100.", "HSE06 relaxations and searches for lower states under strain, in the DFT code, 3 runs (256 atoms): 627 to 667 s each on one H200.", "DD-r²SCAN relaxation and search for lower states of the perfect supercell, in the DFT code (256 atoms): 118 s on one H200.", "DD-r²SCAN relaxation and search for lower states, in the DFT code, 3 runs (256 atoms): 113 to 128 s each on one H200.", "r²SCAN relaxation and search for lower states of the perfect supercell, in the DFT code (256 atoms): 209 s on 32 vCPUs (AMD EPYC).", "r²SCAN relaxation and search for lower states, in the DFT code, 3 runs (256 atoms): 342 to 459 s each on 32 vCPUs (AMD EPYC)."]}